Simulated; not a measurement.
{"subject": "Segregation of Sc to the Σ17 (410)[001] symmetric tilt boundary of Cu (fcc)", "series": ["Guests at the Σ17 (410)[001] symmetric tilt boundary of Cu (fcc), in which the guest changes", "Sc at the grain boundaries of Cu (fcc), in which the boundary changes", "Sc at the Σ17 (410)[001] symmetric tilt boundary of fcc metals, in which the host changes"], "method": "Plane-wave PAW r²SCAN, at a cutoff of 450 eV, with no spin–orbit coupling, zero-point energy or entropy. The periodic cell has 162 sites and one guest for every 0.79 nm² of the boundary, 9.1 Å from its images. Its size is fixed, and its second boundary, whose atoms are held, is 12.0 Å away. The learned potential PET-MAD proposed forms at the boundary from 24 starts. r²SCAN relaxed 7 of those forms, mostly the likeliest to be lowest. The perfect crystal, in a cell of 108 sites, was searched likewise. The starts had the guest both on sites and in holes, and an atom that it replaces goes to the perfect crystal. A guest beside a vacancy wasn't tried, and a large one may lie lower there. Relaxations ran to 0.015 eV/Å, looser than the program's default, on 4 k-points with a Gaussian smearing of 0.25 eV. Each energy is a single point on 32 k-points, at a smearing of 0.15 eV, with a search for lower electronic states, extrapolated to no smearing. In those the program solves a few k-points and interpolates to the rest, which isn't its default, and the search's trials take a coarser mesh. The other cells' meshes are about as dense. The other methods are such single points on r²SCAN's lowest structures, scaled to their own volume of Cu: PBEsol (360 eV, lengths × 0.9964) and RPBE (360 eV, lengths × 1.0269). Neighbours are an element's atoms up to 1.25 times as far as its nearest. A segregation energy is a form's energy less that of the guest's lowest form in the perfect crystal, so a negative one means that the boundary binds it. Whether the guest would dissolve or precipitate isn't tested.", "known_errors": "In our tests on 14 cases in metals, twice the area moved the lowest segregation energy by 0.04 eV on average (6% of the mean size, and at most 0.20 eV), and the change in the work of separation by 0.05 eV on average (5% of the mean size, and at most 0.39 eV). Harder searches on other potentials found a form over 0.05 eV lower, in the bulk or at the boundary, in none of 40 random cases, and on the faces in 1 of 40.", "lab_check": "This sort missed its lab check, of segregation energies in metals. Differences between guests' enthalpies in one metal were off by 0.43 eV, or 139% of their measured size. The median of three of our higher-energy boundaries stood for a polycrystal. Ours is the lowest site's energy at 0 K, while a measurement is made hot, and averages over many sites.", "clean_boundary": {"method": "r²SCAN", "crystal": "fcc", "sigma": 17, "disorientation_deg": 28.07, "energy_J_m2": 0.984, "excess_volume_A": 0.25, "work_of_separation_J_m2": 2.79, "roomiest_hole_radius_A": 2.03, "roomiest_hole_radius_in_the_bulk_A": 1.79, "repeat_in_coincidence_cells": 1, "found_by": "A search of 1,750 trials on interatomic potentials, ranked by the learned PET-MAD, varied the grains' slide, the boundary's number of atoms and its repeat, at the crystal's composition. r²SCAN relaxed the lowest candidates, and this is the lowest of those that ended soundly, or the simplest that ties with it."}, "in_the_perfect_crystal": [{"form": "in place of Cu", "r²SCAN": {"site_without_the_guest": {"neighbours": "12 Cu at a mean 2.53 Å", "Voronoi_volume_A3": 11.4}, "guest_to_neighbours_A": {"Cu": [2.61, 2.61, 2.61, 2.61, 2.61, 2.61, 2.62, 2.62, 2.62, 2.62, 2.62, 2.62]}, "guest_Voronoi_volume_A3": 12.6, "largest_move_of_the_host_A": 0.09, "guest_Bader_charge_e": 1.51}}], "at_the_boundary": [{"form": "in place of Cu, on the plane (the roomiest site)", "such_places_per_nm2": 3.79, "r²SCAN": {"site_without_the_guest": {"neighbours": "14 Cu at a mean 2.78 Å", "Voronoi_volume_A3": 14.5}, "guest_to_neighbours_A": {"Cu": [2.71, 2.72, 2.73, 2.73, 2.73, 2.73, 2.9, 2.9, 2.93, 2.93, 2.94, 2.94, 2.94, 2.94]}, "guest_Voronoi_volume_A3": 15.7, "largest_move_of_the_host_A": 0.14, "guest_Bader_charge_e": 1.63, "segregation_energy_eV": -1.51}}, {"form": "on a site of Cu, whose atom it has pushed into a hole, on the plane", "such_places_per_nm2": 3.79, "r²SCAN": {"site_without_the_guest": {"neighbours": "14 Cu at a mean 2.78 Å", "Voronoi_volume_A3": 14.5}, "guest_to_neighbours_A": {"Cu": [2.71, 2.73, 2.73, 2.74, 2.74, 2.74, 2.91, 2.92, 2.92, 2.93, 2.98, 2.99, 2.99, 3.0]}, "guest_Voronoi_volume_A3": 15.9, "largest_move_of_the_host_but_for_the_pushed_atom_A": 1.09, "guest_Bader_charge_e": 1.63, "segregation_energy_eV": -0.79}}, {"form": "in place of Cu, on the plane", "such_places_per_nm2": 3.79, "r²SCAN": {"site_without_the_guest": {"neighbours": "12 Cu at a mean 2.58 Å", "Voronoi_volume_A3": 12.3}, "guest_to_neighbours_A": {"Cu": [2.61, 2.65, 2.71, 2.71, 2.73, 2.73, 2.73, 2.73, 2.75, 2.76, 2.83, 2.87, 3.17]}, "guest_Voronoi_volume_A3": 14.5, "largest_move_of_the_host_A": 0.4, "guest_Bader_charge_e": 1.58, "segregation_energy_eV": -0.61}}, {"form": "in place of Cu, 1.5 Å from the plane", "such_places_per_nm2": 7.59, "r²SCAN": {"site_without_the_guest": {"neighbours": "11 Cu at a mean 2.51 Å", "Voronoi_volume_A3": 11.8}, "guest_off_that_site_A": 0.37, "guest_to_neighbours_A": {"Cu": [2.48, 2.48, 2.56, 2.63, 2.64, 2.7, 2.7, 2.76, 2.79, 2.81, 2.81, 2.82]}, "guest_Voronoi_volume_A3": 13.6, "largest_move_of_the_host_A": 0.3, "guest_Bader_charge_e": 1.56, "segregation_energy_eV": -0.29}}, {"form": "in place of Cu, 2.7 Å from the plane", "such_places_per_nm2": 7.59, "r²SCAN": {"site_without_the_guest": {"neighbours": "12 Cu at a mean 2.55 Å", "Voronoi_volume_A3": 11.6}, "guest_to_neighbours_A": {"Cu": [2.56, 2.59, 2.59, 2.59, 2.6, 2.6, 2.71, 2.71, 2.74, 2.74, 2.8, 2.92, 3.09]}, "guest_Voronoi_volume_A3": 13.5, "largest_move_of_the_host_A": 0.33, "guest_Bader_charge_e": 1.53, "segregation_energy_eV": -0.26}}, {"form": "in place of Cu, 2.2 Å from the plane", "such_places_per_nm2": 7.59, "r²SCAN": {"site_without_the_guest": {"neighbours": "12 Cu at a mean 2.58 Å", "Voronoi_volume_A3": 11.9}, "guest_to_neighbours_A": {"Cu": [2.47, 2.55, 2.55, 2.61, 2.65, 2.65, 2.68, 2.72, 2.72, 2.77, 2.93, 2.94]}, "guest_Voronoi_volume_A3": 13.6, "largest_move_of_the_host_A": 0.22, "guest_Bader_charge_e": 1.53, "segregation_energy_eV": -0.21}}, {"form": "in place of Cu, on the plane (the tightest site)", "such_places_per_nm2": 3.79, "r²SCAN": {"site_without_the_guest": {"neighbours": "10 Cu at a mean 2.42 Å", "Voronoi_volume_A3": 10.8}, "guest_to_neighbours_A": {"Cu": [2.5, 2.5, 2.52, 2.52, 2.52, 2.52, 2.52, 2.53, 2.66, 2.66]}, "guest_Voronoi_volume_A3": 12.6, "largest_move_of_the_host_A": 0.16, "guest_Bader_charge_e": 1.45, "segregation_energy_eV": 0.74}}], "lowest_form": {"segregation_energy_eV": {"r²SCAN": -1.51, "PBEsol": -1.49, "RPBE": -1.27}, "agreement": "The methods agree on the sign. In r²SCAN, PBEsol and RPBE the boundary binds the guest. They span 0.24 eV, or 16% of the largest."}, "cohesion": {"method": "The cell is parted at the weakest cut that was found for the clean boundary (others may be as weak) by 13 Å of vacuum, with a dipole correction, and relaxed. The change in the work of separation is the guest's energy on the faces less that in its lowest form at the boundary (Rice and Wang's measure), so a positive one strengthens it and a negative one embrittles it. This is ideal brittle parting, with no plasticity, and it matters only as far as the guest gathers there. r²SCAN relaxed 3 of the potential's forms on the faces.", "lab_check": "This sort passed its lab check, of the sign of a guest's effect on cohesion in metals. Most of those measurements are loose, and the size of the change is unchecked.", "with_the_guest_in_its_lowest_form_on_or_just_under_either_face": {"form": "in place of Cu, 0.3 Å beneath the outermost plane of a face, though open to the vacuum", "r²SCAN": {"site_without_the_guest": {"neighbours": "8 Cu at a mean 2.50 Å"}, "guest_off_that_site_A": 0.49, "guest_to_neighbours_A": {"Cu": [2.65, 2.65, 2.7, 2.7, 2.79, 2.79, 2.81, 2.81]}, "largest_move_of_the_host_A": 0.16, "guest_Bader_charge_e": 1.56, "change_in_work_function_eV": -0.3, "segregation_energy_eV": -0.78}, "change_in_work_of_separation_eV_per_guest": {"r²SCAN": 0.73, "PBEsol": 0.73, "RPBE": 0.85}, "at_this_coverage": {"r²SCAN": {"J_m2": 0.15, "percent_of_the_clean_work": 5.3}}, "agreement": "The methods agree on the sign. In r²SCAN, PBEsol and RPBE it raises the work of separation of the boundary. They span 0.12 eV, or 14% of the largest."}, "with_the_guest_left_where_that_cut_finds_it": "the same form"}, "structure": {"about": "The lowest form at the boundary, relaxed in r²SCAN, in Å, from the guest outwards. The boundary is normal to z.", "cell": [[5.363, -7.371, 0.0], [5.363, 7.371, 0.0], [0.0, 0.0, 23.923]], "atoms": "Sc 0.00 0.00 0.00; Cu -1.87 -1.97 0.00; Cu 1.87 -1.97 0.00; Cu 1.91 1.55 -1.18; Cu -1.91 1.55 -1.18; Cu 1.91 1.55 1.18; Cu -1.91 1.55 1.19; Cu 0.00 -2.21 -1.87; Cu 0.00 -2.21 1.87; Cu 0.00 1.09 -2.72; Cu 0.00 1.09 2.72; Cu -1.84 -0.61 -2.21; Cu 1.84 -0.61 -2.21; Cu -1.84 -0.61 2.21; Cu 1.84 -0.61 2.21; Cu -3.57 -0.07 0.01; Cu 3.58 -0.07 0.00; Cu 0.00 3.25 -1.53; Cu 0.00 3.25 1.54; Cu 0.00 -3.67 0.00; Cu -1.77 3.63 0.00; Cu 1.77 3.63 0.00; Cu 0.00 -1.01 -4.03; Cu 0.00 -1.02 4.03; Cu -3.60 -2.26 -1.87; Cu 3.60 -2.25 -1.87; Cu -3.60 -2.26 1.87; Cu 3.60 -2.26 1.87; Cu 1.77 -4.03 -1.56; Cu -1.76 -4.04 -1.55; Cu -1.77 -4.03 1.56; Cu 1.77 -4.03 1.56; Cu -1.79 2.90 -3.23; Cu 1.80 2.90 -3.23; Cu 3.62 1.10 -2.78; Cu -3.62 1.11 -2.79; Cu 1.79 2.90 3.23; Cu -1.79 2.90 3.23; Cu -3.62 1.10 2.79; Cu 3.62 1.10 2.79; Cu 1.79 0.69 -4.44; Cu -1.79 0.69 -4.44; Cu -1.79 0.69 4.45; Cu 1.79 0.69 4.45; Cu -1.79 -2.71 -3.63; Cu 1.79 -2.71 -3.63; Cu 1.79 -2.71 3.64; Cu -1.79 -2.71 3.64; Cu 0.00 5.45 0.00; Cu 0.00 2.44 -4.90; Cu 0.00 2.44 4.91; Cu 3.59 -1.03 -4.04; Cu -3.59 -1.03 -4.04; Cu 3.59 -1.03 4.05; Cu 0.00 -4.46 -3.23; Cu -3.59 -1.03 4.05; Cu 0.00 -4.46 3.24; Cu 0.00 4.64 -3.62; Cu 0.00 4.64 3.63; Cu 0.01 -5.83 -1.15; Cu 0.00 -5.83 1.16; Cu 0.00 0.28 -6.19; Cu 0.00 0.27 6.19; Cu 1.79 -1.44 -5.78; Cu -1.79 -1.44 -5.78; Cu 0.00 -3.16 -5.36; Cu 1.79 -1.44 5.79; Cu -1.79 -1.44 5.79; Cu 0.00 -3.16 5.37; Cu 3.58 2.46 -4.92; Cu 3.57 2.46 4.92; Cu 1.78 4.20 -5.37; Cu -1.79 4.20 -5.37; Cu 1.78 4.20 5.37; Cu -1.79 4.20 5.37; Cu 0.00 6.76 2.20; Cu 0.00 6.77 -2.19; Cu 1.78 2.00 -6.61; Cu -1.79 2.00 -6.61; Cu 1.78 2.00 6.62; Cu -1.79 2.00 6.62; Cu 3.57 0.28 -6.20; Cu -3.58 0.28 -6.20; Cu 3.57 0.28 6.20; Cu -3.58 0.28 6.20; Cu 1.79 -4.91 -4.92; Cu 1.78 -4.91 4.92; Cu -0.01 -1.86 -7.53; Cu -0.01 -1.86 7.54; Cu -0.01 3.75 -7.08; Cu -0.01 3.75 7.08; Cu 0.00 -6.68 -4.48; Cu 0.00 -6.68 4.49; Cu 1.78 -0.15 -7.94; Cu -1.79 -0.15 -7.94; Cu 1.78 -3.61 -7.08; Cu -1.79 -3.61 -7.08; Cu 1.78 -0.15 7.95; Cu -1.79 -0.15 7.95; Cu 1.78 -3.61 7.08; Cu -1.79 -3.61 7.08; Cu 0.00 5.92 -5.80; Cu 0.00 5.92 5.81; Cu -0.01 1.55 -8.35; Cu -0.01 1.55 8.35; Cu 0.00 -5.36 -6.62; Cu 0.00 -5.36 6.63; Cu 3.57 -1.86 -7.53; Cu -3.58 -1.86 -7.53; Cu 3.57 -1.86 7.54; Cu -3.58 -1.86 7.54; Cu 3.57 1.55 -8.35; Cu -3.58 1.55 -8.35; Cu 3.57 1.56 8.36; Cu -3.58 1.56 8.36; Cu 1.78 3.30 -8.76; Cu -1.79 3.30 -8.76; Cu 1.78 3.30 8.77; Cu -1.79 3.30 8.77; Cu -0.01 -4.07 -8.76; Cu -0.01 -4.07 8.77; Cu 1.78 -2.26 -9.23; Cu -1.79 -2.26 -9.23; Cu 1.78 -2.26 9.24; Cu -1.79 -2.26 9.24; Cu -0.01 -0.55 -9.77; Cu -0.01 -0.55 9.78; Cu 1.78 1.06 -10.11; Cu -1.80 1.06 -10.11; Cu 1.78 1.06 10.11; Cu -1.80 1.06 10.11; Cu 3.57 -0.55 -9.77; Cu -3.58 -0.55 -9.77; Cu 3.57 -0.55 9.77; Cu -3.58 -0.55 9.77; Cu -0.01 5.11 -9.23; Cu -0.01 5.12 9.24; Cu -0.01 7.23 -7.94; Cu -0.01 7.23 7.95; Cu -0.01 2.90 -10.43; Cu -0.01 2.90 10.44; Cu -0.01 -2.69 -10.80; Cu -0.01 -2.69 10.81; Cu 1.78 -4.47 -10.43; Cu -1.80 -4.47 -10.43; Cu 1.78 -4.47 10.44; Cu -1.80 -4.47 10.44; Cu 1.78 4.68 -10.80; Cu -1.80 4.68 -10.80; Cu -0.01 -6.31 -10.11; Cu 1.78 4.68 10.81; Cu -1.80 4.68 10.81; Cu -0.01 -6.31 10.11; Cu -0.01 0.74 -11.96; Cu 1.78 -1.11 -11.96; Cu -1.80 -1.11 -11.96; Cu 1.78 2.54 -11.96; Cu -1.80 2.54 -11.96; Cu 3.57 0.74 -11.96; Cu -3.58 0.74 -11.96; Cu -0.01 -4.83 -11.96; Cu -0.01 6.26 -11.96"}, "run_times": ["relaxations with the learned potential PET-MAD, which propose the guest's sites, 3 runs (108 to 162 atoms): 133 to 177 s each on 16 vCPUs (AMD EPYC, Intel Xeon).", "r²SCAN relaxation, 14 runs (108 to 163 atoms): 95 to 869 s each on 8 vCPUs (AMD EPYC, Intel Xeon).", "r²SCAN single point, with a search for lower electronic states, in the DFT code, 9 runs (108 to 163 atoms): 354 to 1,577 s each on 16 vCPUs (AMD EPYC, AMD EPYC 9755, Intel Xeon, Intel Xeon 6975P-C).", "PBEsol stresses of the perfect crystal, for its lattice, in the DFT code (1 atoms): 4 s on 16 vCPUs (AMD EPYC).", "PBEsol single point, with a search for lower electronic states, in the DFT code, 2 runs (108 atoms): 319 to 653 s each on 8 vCPUs (AMD EPYC).", "RPBE stresses of the perfect crystal, for its lattice, in the DFT code (1 atoms): 5 s on 16 vCPUs (AMD EPYC).", "RPBE single point, with a search for lower electronic states, in the DFT code, 2 runs (108 atoms): 466 to 595 s each on 8 vCPUs (AMD EPYC, Intel Xeon).", "r²SCAN single point, with a search for lower electronic states, in the DFT code, 2 runs (162 atoms): 61 to 83 s each on one H200.", "PBEsol single point, with a search for lower electronic states, in the DFT code, 2 runs (162 atoms): 34 to 39 s each on one H100.", "PBEsol single point, with a search for lower electronic states, in the DFT code (162 atoms): 546 s on 16 vCPUs (AMD EPYC).", "RPBE single point, with a search for lower electronic states, in the DFT code, 2 runs (162 atoms): 31 to 37 s each on one H100.", "RPBE single point, with a search for lower electronic states, in the DFT code (162 atoms): 647 s on 16 vCPUs (Intel Xeon).", "r²SCAN relaxation (162 atoms): 13 s on one H200.", "r²SCAN relaxation, 4 runs (162 atoms): 12 to 16 s each on one H100.", "r²SCAN single point, with a search for lower electronic states, in the DFT code (162 atoms): 91 s on one H100.", "PBEsol single point, with a search for lower electronic states, in the DFT code (162 atoms): 30 s on one H200.", "RPBE single point, with a search for lower electronic states, in the DFT code (162 atoms): 32 s on one H200."]}